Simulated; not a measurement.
{"formula": "BiFeSe", "space_group": "Pbca", "property": "Bader charges", "method": {"name": "r²SCAN, with Bader's analysis of the density", "program": "our DFT code", "known_error": "In our tests on over 100 crystals, our DFT code's and VASP's mean charges of an element differed by 0.01 e in the median, and by about 0.3 e at most, in perchlorates, where our DFT code's match a calculation with all the electrons."}, "notes": ["A Bader charge is not an oxidation state: in a salt it's usually smaller, and in an alloy it also counts how the atoms share the space.", "Our own script averages the atoms' charges, and gives any maximum of the density on a bond between two like atoms of a non-metal or metalloid to those atoms.", "Electrons between the atoms, as in an electride, count as an atom's unless the density has a maximum there.", "The values leave out spin–orbit coupling.", "The remaining notes are on the crystal's structure and ground state.", "r²SCAN can give a metal moments that are too large, or that the real one lacks, and can choose the wrong order."], "structure": {"cell": {"a": 6.531, "b": 6.537, "c": 12.654}, "sites": [["Fe", "8c", -0.0195, 0.1865, 0.1498], ["Bi", "8c", 0.1406, 0.6833, 0.5654], ["Se", "8c", 0.1248, 0.0547, 0.3188]], "relaxed_in": "r²SCAN", "starting_structure": "a guess, made by putting other elements into a known structure and scaling its cell"}, "values": {"mean_charges_e": {"Bi": 0.17, "Fe": 0.62, "Se": -0.79}, "mean_basin_volumes_Å3": {"Fe": 13.4, "Bi": 28.3, "Se": 25.8}}, "ground_state": {"method": "r²SCAN", "program": "our DFT code", "energy_above_hull_meV_per_atom": 240, "magnetic_order": "antiferromagnetic"}, "notes_on_the_results": {"notes": ["The remaining notes are on the crystal's structure and ground state.", "Another structure of this formula, one built by analogy with a form of FeSbSe, in space group P2_1/c, lies 26 meV per atom below the crystal."]}, "run_times": {"this_property": ["Our DFT code, r²SCAN single point with Bader charges (24 atoms, 180 k-points, spin-polarised): 2.9 min on 16 vCPUs (AMD EPYC)."]}}